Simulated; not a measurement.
{"formula": "BaAu2Ga5", "space_group": "Immm", "property": "orbital make-up of the electronic states", "method": {"name": "r²SCAN, with Löwdin's projections of the states", "program": "our DFT code", "known_error": "In our tests on 61 crystals, our DFT code and VASP agreed within 0.05 eV on a centre and 1 point on a share nine times in ten, but another choice of orbitals often changes a share by 10 to 60% of itself, and typically moves a centre by 0.1 eV, or by 0.3 for an early metal's d and 0.7 for a metal's p."}, "notes": ["Our DFT code projects the states on free atoms' orbitals, made orthogonal by Löwdin's method, and our own script averages over energy, so counts and shares are approximate.", "A shell's centre is the mean energy of the middle 80% of its filled states, over all its element's atoms, and its marks are the means around their 10% and 90% points. Its count includes its share of the bonds, so a formally empty shell has one too.", "Energies are from the Fermi level, and states are counted down to −12 eV, or −17 for Ba 5p, Ga 4s and Ga 4p. A shell may have gaps between its marks, so its centre is a mean and needn't be a level. Weight in a distant band can pull a mark far out, and the centre too.", "Densities of states are of both spins, and are converged to about 5%, except beside narrow peaks and in dips. Those at the Fermi level are averaged over about 0.1 eV, so beside a steep edge they take in its tail.", "The rest of the states lies in shells that aren't named, such as most elements' outer s, or in no orbital, as between the atoms. Most metals' empty p shells aren't projected on, so their neighbours' counts and shares take in part of that weight.", "The empty d shell of Ba is projected on for the shares, and not for the counts.", "The d shell of Ba is wide enough to take in part of the neighbours' states, so its weight at the Fermi level can be too high.", "These states are calculated without spin–orbit coupling, which would split Au 5d and Ba 5p."], "structure": {"cell": {"a": 4.443, "b": 7.266, "c": 10.323}, "sites": [["Ba", "2a", 0, 0, 0], ["Au", "4j", 0.5, 0, 0.2579], ["Ga", "2d", 0.5, 0, 0.5], ["Ga", "8l", 0, 0.1861, 0.361]], "relaxed_in": "r²SCAN", "starting_structure": "a guess, made by putting other elements into a known structure and scaling its cell"}, "values": {"filled_shells": {"Ba 5p": {"electrons_per_atom": 5.9, "centre_eV": -13.78, "lower_mark_eV": -13.9, "upper_mark_eV": -12.7}, "Au 5d": {"electrons_per_atom": 9.5, "centre_eV": -5.48, "lower_mark_eV": -6.7, "upper_mark_eV": -3.9}, "Ga 4s": {"electrons_per_atom": 1.3, "centre_eV": -6.16, "lower_mark_eV": -9.9, "upper_mark_eV": -1.6}, "Ga 4p": {"electrons_per_atom": 2.2, "centre_eV": -3.75, "lower_mark_eV": -8.8, "upper_mark_eV": -0.7}}, "states_at_the_fermi_level_per_eV_per_atom": 0.3, "mean_states_per_eV_per_atom_in_ranges_from_the_fermi_level": {"−1.5 to 0 eV": 0.35, "−0.3 to 0 eV": 0.3, "0 to 0.3 eV": 0.32, "0 to 1.5 eV": 0.29}, "shares_at_the_fermi_level_percent": {"Ga 4p": 55, "Ga 4s": 17, "Ba 5d": 11, "Au 5d": 9, "the rest": 8}, "states_at_the_fermi_level_per_eV_per_atom_of_its_element": {"Ba 5d": 0.27, "Au 5d": 0.1, "Ga 4s": 0.085, "Ga 4p": 0.27}}, "ground_state": {"method": "r²SCAN", "program": "our DFT code", "energy_above_hull_meV_per_atom": 52, "magnetic_order": "none"}, "notes_on_the_results": {"notes": ["Within 1.5 eV of the Fermi level the density of states, per eV and atom and averaged over about 0.1 eV, is highest (0.45) at −1.40 eV. Within 1.5 eV of the Fermi level it is lowest (0.19) at +1.05 eV."]}, "run_times": {"this_property": ["Our DFT code, r²SCAN single point with density of states, 2 runs (8 atoms, 9×9×9 k-mesh, 17×17×17 k-mesh for the density of states): 34 to 55 s each on 16 vCPUs.", "Of these, the runs added for the analysis of the shells (methods run: r²SCAN) used 15 vCPU-minutes.", "Of these, the runs added for the analysis of the Fermi level (methods run: r²SCAN) used 9.1 vCPU-minutes.", "A calculation may also rest on runs that weren't added for it."]}}